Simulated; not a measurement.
{"series": "Adsorption of compounds of Zr on hydroxylated bixbyite In₂O₃(111), with 3.4 bridging OH per nm²", "what_changes": "the ligands", "about": "These values are gathered from the members' own records, and the series may have further members that aren't given here. A pair of members is compared in the methods that have both. The methods disagree on it if two put it in opposite orders, each by more than any stated margin, and it's otherwise too close to tell if one is within that margin. Signs are counted likewise. A percentage is null where the mean size is within the margin. Agreement between methods doesn't show that they're right.", "quantities": [{"quantity": "adsorption energy, in eV", "methods_and_checks": ["Plane-wave PAW DFT, with one adsorbate in a periodic slab's cell. A learned potential proposed the poses, r²SCAN+rVV10 relaxed the best, and the other functionals took its lowest structure, which they relaxed again on metals and left as it was elsewhere, so another form may be lower in them. Each value is for the lowest structure found in which the adsorbate stays whole, counted from the clean slab and the free adsorbate, and is negative for binding. A member that reacted in every start, or in effect in its lowest structure, is missing. Reactions weren't searched for and no barrier was calculated, so a member with no remark on a lower product may be only metastable too. Members can also differ in their cell, as each one's coverage shows, and unlike surfaces in their slab's thickness and in how fully they're ended."], "members": [{"member": "ZrCl4", "note": "0.6 per nm²; Zr bonded to the surface's O at 2.03 Å, hydrogen-bonded, with 2 In–O bonds of the slab opened; the search also met a lower product of a reaction, at -3.49 eV in r²SCAN+rVV10; its class is unchecked against measurements", "r²SCAN+rVV10": -3.0, "rev-vdW-DF2": -2.34, "RPBE-D3": -2.07, "HSE06-D3": -3.25, "ωB97M-V": -3.23}, {"member": "Zr(NMe2)4", "note": "0.6 per nm²; Zr bonded to the surface's O at 2.27 Å, with 1 In–O bond of the slab opened; the search also met a lower product of a reaction, at -2.89 eV in r²SCAN+rVV10; its class is unchecked against measurements", "r²SCAN+rVV10": -2.3, "rev-vdW-DF2": -1.62, "RPBE-D3": -1.41, "HSE06-D3": -2.27, "ωB97M-V": -2.46}, {"member": "ZrCp(NMe2)3", "note": "0.6 per nm²; Zr bonded to the surface's O at 2.13 Å, with 1 In–O bond of the slab opened; its class is unchecked against measurements", "r²SCAN+rVV10": -1.76, "rev-vdW-DF2": -1.09, "RPBE-D3": -1.04, "HSE06-D3": -1.76, "ωB97M-V": -1.88}, {"member": "Zr(NEtMe)4", "note": "0.6 per nm²; Zr bonded to the surface's O at 2.17 Å, hydrogen-bonded, with 1 In–O bond of the slab opened; the search also met a lower product of a reaction, at -2.24 eV in r²SCAN+rVV10; its class is unchecked against measurements", "r²SCAN+rVV10": -1.87, "rev-vdW-DF2": -1.37, "RPBE-D3": -1.44, "HSE06-D3": -1.92, "ωB97M-V": -1.9}], "agreement": {"margin": 0.05, "all methods": {"on_each_member's_sign": {"agree": 4, "disagree": 0}, "on_each_pair's_order": {"agree": 4, "disagree": 0, "too_close_to_tell": 2}}, "rev-vdW-DF2 against r²SCAN+rVV10": {"on_each_member's_sign": {"agree": 4, "disagree": 0}, "on_each_pair's_order": {"agree": 6, "disagree": 0}, "mean_difference": 0.627, "mean_absolute_difference_as_percent_of_the_mean_size": 28.1, "mean_absolute_difference_in_changes_between_members_as_percent_of_their_mean_size": 13.3}, "RPBE-D3 against r²SCAN+rVV10": {"on_each_member's_sign": {"agree": 4, "disagree": 0}, "on_each_pair's_order": {"agree": 5, "disagree": 0, "too_close_to_tell": 1}, "mean_difference": 0.743, "mean_absolute_difference_as_percent_of_the_mean_size": 33.3, "mean_absolute_difference_in_changes_between_members_as_percent_of_their_mean_size": 40.2}, "HSE06-D3 against r²SCAN+rVV10": {"on_each_member's_sign": {"agree": 4, "disagree": 0}, "on_each_pair's_order": {"agree": 6, "disagree": 0}, "mean_difference": -0.0675, "mean_absolute_difference_as_percent_of_the_mean_size": 3.7, "mean_absolute_difference_in_changes_between_members_as_percent_of_their_mean_size": 21.4}, "ωB97M-V against r²SCAN+rVV10": {"on_each_member's_sign": {"agree": 4, "disagree": 0}, "on_each_pair's_order": {"agree": 5, "disagree": 0, "too_close_to_tell": 1}, "mean_difference": -0.135, "mean_absolute_difference_as_percent_of_the_mean_size": 6.0, "mean_absolute_difference_in_changes_between_members_as_percent_of_their_mean_size": 15.4}}}]}